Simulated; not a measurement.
{"material": "Pnma MoO₃(100) on P-4m2 HgCdTe₂(100) [zincblende (110)]", "family": "junctions of semiconductors and insulators", "design": {"substrate": "HgCdTe2", "film": "MoO3", "fit": 1}, "method": "One abrupt interface between two stoichiometric slabs in vacuum, at 0 K, with the film strained to the substrate. Indices are on the axes of each space group's standard setting. Each crystal was relaxed beforehand in r²SCAN+rVV10 in VASP. The learned potential PET-MAD ranked its faces and endings, and with D3 chose the arrangement, and but for magnetic metals and some other magnets set the film's thinning and inner displacements and each slab's far face, which DFT holds as they are. r²SCAN+rVV10 in our DFT code (PAW, 480 eV, dipole correction) relaxed up to 6 Å on each side of the interface, and the same atoms of each slab alone, for up to three pairs of endings. The values are those of the pair with the highest work of separation less the cost of its two cuts, which is the potential's less what the bare slabs gain in DFT. Band edges are those of the unstrained bulk crystals in HSE06, plus any spin–orbit shift from r²SCAN in VASP, lined up by the atoms' potentials in each slab's middle, and followed to the interface along any field there.", "check_against_measurements": {"summary": "The valence offsets were compared with published measurements on 103 pairs, whatever face was measured, and the conduction offsets on 40, many of them derived from measured gaps. They were 0.91 and 0.93 eV off (root mean square). Half of the valence offsets were within 0.38 eV, but 19 missed by over 1 eV, and the worst by 3.9 eV. Sorted afterwards, those with a face that is said to be made neutral by a partly filled plane, or with a warning of a field, did no better than predicting no change, and those with a gap of over 6 eV were about 1.2 eV off. The work and the dipole are unchecked. About a fifth of the library was added after this comparison: most of its magnets, ordered alloys and semimetals, every crystal of over 24 atoms, and those with Pr, Nd or a noble gas.", "properties": {"valence offset": {"bar": "missed, with a mean error in a change of 0.92 eV, against a bar of 0.35 and 1.76 for predicting no change", "least_change_taken_as_resolved": "0.95 eV"}, "conduction offset": {"bar": "missed, with a mean error in a change of 0.70 eV, against a bar of 0.35 and 1.42 for predicting no change", "least_change_taken_as_resolved": "0.95 eV"}}}, "warnings": ["Spin–orbit coupling may close or invert HgCdTe₂'s gap, which these edges don't allow for, so they may be out by a few tenths of an eV.", "Under this face, HgCdTe₂'s ordered cell has planes with unlike shares of Hg and Cd, where a random alloy's are alike. So its bare levels and the values belong to this ordering and ending, and needn't be the alloy's.", "HgCdTe₂ is a small ordered cell, which stands for a crystal whose mixed atoms are usually disordered. Its gap and band edges may differ from a random one's by a few tenths of an eV.", "Nothing tests how far the two crystals would react in time, or whether this interface could be grown. Other faces, endings or oxygen contents can give very different values."], "caution": "Some of these results are doubtful; see the notes after them.", "substrate": {"formula": "HgCdTe2", "space_group": "P-4m2", "lattice_lengths_A": [4.609, 4.609, 6.555], "face": "(100)", "cells_in_the_ending": 1, "outer_planes_before_relaxing": "CdTe, HgTe at 2.3 Å", "on_the_relaxed_bare_face": "each element's outermost atom lies at a depth of 0.0 Å for Te, 0.8 Å for Cd and 2.4 Å for Hg", "hse06_gap_eV": 0.43, "r2scan_rvv10_gap_without_spin_orbit_coupling_eV": 0.29, "spin_orbit_coupling_included": true, "bare_ionisation_energy_eV": 5.1, "bare_electron_affinity_eV": 4.67}, "film": {"formula": "MoO3", "space_group": "Pnma", "lattice_lengths_A": [13.616, 3.687, 3.901], "face": "(100)", "cells_in_the_ending": 1, "outer_planes_before_relaxing": "O, MoO at 1.8 Å, O at 2.2 Å", "on_the_relaxed_bare_face": "each element's outermost atom lies at a depth of 0.0 Å for O and 1.7 Å for Mo", "note": "The lattice lengths are the unstrained crystal's, and the bare levels the strained film's.", "hse06_gap_eV": 3.2, "r2scan_rvv10_gap_without_spin_orbit_coupling_eV": 2.25, "spin_orbit_coupling_included": true, "bare_ionisation_energy_eV": 9.57, "bare_electron_affinity_eV": 6.37}, "fit": "6 cells of MoO₃(100) on 3 of HgCdTe₂(100), with [001] along [011], in 90.6 Å² and 204 atoms; the film is strained by +2.8% and +2.1% in the plane and −3.0% along its normal", "values": {"valence_offset_eV": -3.35, "conduction_offset_eV": -0.58, "work_of_separation_J_per_m2": 0.18, "shortest_distance_across_A": 2.91, "interface_dipole_eV": 1.12, "alignment": "a broken gap (type III), with the lower conduction edge in MoO₃ and the higher valence edge in HgCdTe₂"}, "standard_errors": {"valence_offset_eV": 0.2, "conduction_offset_eV": 0.2, "interface_dipole_eV": 0.2, "shortest_distance_across_A": 0.11}, "definitions": {"valence_offset_eV": "The film's valence edge less the substrate's.", "conduction_offset_eV": "The film's conduction edge less the substrate's.", "work_of_separation_J_per_m2": "The energy to part the interface into two relaxed slabs, with the film still strained.", "shortest_distance_across_A": "The shortest distance between an atom of the substrate and one of the film.", "interface_dipole_eV": "How far joining raises the film's levels against the substrate's, from where a common vacuum level puts them.", "standard_errors": "Rough allowances for tied endings, a field in a slab, charge in r²SCAN's bands or a semimetal's gap on the k-mesh. They aren't statistical, and leave out the method's own error."}, "search": ["the learned potential PET-MAD, with D3's dispersion, relaxed 32 placings of 2 pairs of endings, and has a work of separation of 0.26 J/m² for this one", "HgCdTe₂ ends, before relaxing and in one cell of its face, in CdTe, HgTe at 2.3 Å", "MoO₃ ends, before relaxing and in one cell of its face, in O, MoO at 1.8 Å, O at 2.2 Å", "HgCdTe₂'s indices are on its ordered cell's axes, and its (100) is the (110) face of its parent zincblende"], "other_endings": ["in the same DFT with HgCdTe₂ ending in HgTe, CdTe at 2.3 Å, which ranks 0.00 J/m² behind: valence offset −3.31 eV, conduction offset −0.54 eV, dipole +1.05 eV and work of separation 0.18 J/m², with a bare ionisation energy of 5.21 eV for HgCdTe₂ and O–Te nearest across (its joined cell's furthest atom, of Hg, moved 0.77 Å; less sure, for charge in r²SCAN's own bands)", "another pair of endings ties with the first, in this ranking or in the potential's alone, so its values could have come first"], "bonding": "shortest distance across 2.91 Å (O–Cd, the film's atom first); contacts within 1.17 times their covalent radii and 0.7 Å of both atoms' shortest: none", "structure": {"cell_A": [[4.609, 6.555, 0.0], [-9.218, 6.555, 0.0], [0.0, 0.0, 56.0]], "symbols": "Hg Te Cd Te Hg Te Cd Te Hg Te Cd Te Hg Te Cd Te Hg Te Cd Te Hg Te Cd Te Hg Te Cd Te Hg Te Cd Te Hg Te Cd Te Hg Te Cd Te Hg Te Cd Te Hg Te Cd Te Hg Te Cd Te Hg Te Cd Te Hg Te Cd Te O Mo O O O O Mo O O Mo O O O O Mo O O Mo O O O O Mo O O Mo O O O O Mo O O Mo O O O O Mo O O Mo O O O O Mo O O Mo O O O O Mo O O Mo O O O O Mo O O Mo O O O O Mo O O Mo O O O O Mo O O Mo O O O O Mo O O Mo O O O O Mo O O Mo O O O O Mo O O Mo O O O O Mo O O Mo O O O O Mo O O Mo O O O O Mo O O Mo O O O O Mo O O Mo O O O O Mo O", "substrate_atoms": 60, "positions_from_the_learned_potential_A": [[-4.61, 6.11, 7.51], [-2.31, 11.33, 6.71], [-2.3, 9.91, 9.15], [-4.61, 8.26, 9.25], [-4.61, 6.56, 11.53], [-2.3, 11.46, 11.53], [-2.3, 9.83, 13.83], [-4.61, 8.2, 13.83], [-4.61, 6.56, 16.14], [-2.3, 11.46, 16.14], [-2.3, 9.83, 18.44], [-4.61, 8.2, 18.44], [-4.61, 6.56, 20.75], [-2.3, 11.46, 20.75], [-2.3, 9.83, 23.05], [-4.61, 8.2, 23.05], [-4.58, 6.7, 25.54], [-6.91, 5.02, 25.28], [-2.36, 9.63, 27.29], [-4.65, 8.2, 27.82], [-4.61, 12.66, 7.51], [2.3, 4.78, 6.71], [2.31, 3.36, 9.15], [0.0, 1.7, 9.25], [0.0, 0.0, 11.53], [2.3, 4.91, 11.53], [2.3, 3.28, 13.83], [-0.0, 1.65, 13.83], [0.0, 0.0, 16.14], [2.3, 4.91, 16.14], [2.3, 3.28, 18.44], [-0.0, 1.65, 18.44], [0.0, 0.0, 20.75], [2.3, 4.91, 20.75], [2.3, 3.28, 23.05], [-0.0, 1.65, 23.05], [-0.04, 0.07, 25.46], [2.25, 4.94, 25.31], [-7.04, 9.44, 27.22], [-0.09, 1.42, 27.84], [-0.0, 6.11, 7.51], [-2.31, 4.78, 6.71], [-2.3, 3.36, 9.15], [0.0, 8.26, 9.25], [0.0, 6.56, 11.53], [-2.3, 4.91, 11.53], [-2.3, 3.28, 13.83], [0.0, 8.2, 13.83], [0.0, 6.56, 16.14], [-2.3, 4.91, 16.14], [-2.3, 3.28, 18.44], [0.0, 8.2, 18.44], [0.0, 6.56, 20.75], [-2.3, 4.91, 20.75], [-2.3, 3.28, 23.05], [0.0, 8.2, 23.05], [-0.01, 6.65, 25.47], [-2.31, 4.97, 25.32], [-2.29, 2.99, 27.31], [-0.06, 8.18, 27.72], [-0.5, 7.91, 49.29], [-0.63, 7.72, 47.64], [-1.62, 6.3, 47.47], [1.09, 6.88, 47.14], [-2.71, 4.75, 45.36], [-0.01, 5.31, 45.06], [-1.0, 3.91, 44.87], [-1.12, 3.73, 43.21], [-1.51, 6.46, 42.68], [-1.38, 6.64, 41.02], [-2.71, 4.78, 40.84], [-0.04, 5.29, 40.53], [-1.6, 6.34, 38.76], [1.08, 6.84, 38.45], [-0.25, 4.99, 38.27], [-0.13, 5.17, 36.61], [-0.51, 7.9, 36.07], [-0.63, 7.75, 34.42], [-1.6, 6.34, 34.19], [1.08, 6.91, 33.85], [-2.7, 4.77, 32.04], [-0.0, 5.32, 31.75], [-1.01, 3.94, 31.53], [-1.2, 3.86, 29.84], [-2.8, 4.63, 49.29], [-2.94, 4.44, 47.64], [-3.93, 3.03, 47.47], [-1.22, 3.6, 47.14], [-0.41, 8.02, 45.36], [-2.31, 2.03, 45.06], [1.3, 7.18, 44.87], [1.18, 7.01, 43.21], [-3.82, 3.18, 42.68], [-3.69, 3.36, 41.02], [-0.4, 8.06, 40.84], [-2.34, 2.01, 40.53], [-3.9, 3.06, 38.76], [-1.23, 3.56, 38.45], [2.05, 8.27, 38.27], [-2.43, 1.89, 36.61], [-2.82, 4.63, 36.07], [-2.94, 4.44, 34.43], [-3.94, 3.04, 34.21], [-1.23, 3.61, 33.89], [-0.42, 8.05, 31.93], [-2.31, 2.08, 31.71], [1.34, 7.19, 31.63], [1.38, 6.8, 30.0], [2.58, 5.72, 49.29], [2.44, 5.53, 47.64], [1.45, 4.12, 47.47], [-5.06, 11.25, 47.14], [0.36, 2.56, 45.36], [-6.15, 9.68, 45.06], [-7.14, 8.28, 44.87], [-7.27, 8.1, 43.21], [1.56, 4.27, 42.68], [1.69, 4.46, 41.02], [0.36, 2.6, 40.84], [-6.18, 9.66, 40.53], [1.48, 4.16, 38.76], [-5.07, 11.21, 38.45], [-6.4, 9.36, 38.27], [-6.27, 9.54, 36.61], [2.56, 5.72, 36.07], [2.44, 5.55, 34.41], [1.45, 4.15, 34.2], [-5.05, 11.27, 33.92], [0.34, 2.59, 31.99], [-6.15, 9.73, 31.87], [-7.12, 8.32, 31.67], [-7.11, 8.1, 30.0], [0.27, 2.44, 49.29], [0.13, 2.26, 47.64], [-0.85, 0.84, 47.47], [-7.36, 7.97, 47.14], [2.66, 5.84, 45.36], [-8.46, 6.4, 45.06], [-4.84, 11.55, 44.87], [-4.96, 11.38, 43.21], [-0.74, 1.0, 42.68], [-0.62, 1.18, 41.02], [2.67, 5.88, 40.84], [-8.49, 6.38, 40.53], [-0.83, 0.88, 38.76], [-7.37, 7.93, 38.45], [-4.09, 12.64, 38.27], [-8.58, 6.26, 36.61], [0.25, 2.44, 36.07], [0.12, 2.28, 34.42], [-0.87, 0.87, 34.22], [-7.39, 7.99, 33.89], [2.7, 5.87, 32.18], [-8.44, 6.44, 31.74], [-4.83, 11.58, 31.66], [-5.02, 11.33, 30.0], [-3.57, 10.09, 49.29], [-3.71, 9.9, 47.64], [-4.7, 8.49, 47.47], [-1.98, 9.07, 47.14], [-5.79, 6.93, 45.36], [-3.08, 7.5, 45.06], [-4.07, 6.09, 44.87], [-4.2, 5.92, 43.21], [-4.58, 8.64, 42.68], [-4.46, 8.83, 41.02], [-5.78, 6.97, 40.84], [-3.11, 7.48, 40.53], [-4.67, 8.53, 38.76], [-1.99, 9.03, 38.45], [-3.33, 7.17, 38.27], [-3.2, 7.36, 36.61], [-3.59, 10.09, 36.07], [-3.71, 9.92, 34.42], [-4.7, 8.51, 34.22], [-1.99, 9.06, 33.86], [-5.78, 6.96, 32.16], [-3.09, 7.54, 31.65], [-4.08, 6.11, 31.62], [-4.31, 5.8, 29.99], [-5.87, 6.81, 49.29], [-6.01, 6.63, 47.64], [-7.0, 5.21, 47.47], [-4.29, 5.79, 47.14], [-3.48, 10.21, 45.36], [-5.38, 4.22, 45.06], [-1.77, 9.37, 44.87], [-1.89, 9.19, 43.21], [-6.89, 5.37, 42.68], [-6.76, 5.55, 41.02], [-3.48, 10.25, 40.84], [-5.41, 4.2, 40.53], [-6.97, 5.25, 38.76], [-4.3, 5.75, 38.45], [-1.02, 10.45, 38.27], [-5.5, 4.08, 36.61], [-5.89, 6.81, 36.07], [-6.0, 6.65, 34.41], [-6.99, 5.23, 34.22], [-4.27, 5.8, 33.88], [-3.5, 10.23, 32.16], [-5.39, 4.24, 31.87], [-1.78, 9.41, 31.62], [-2.04, 9.46, 29.94]], "relaxed_positions_A": [[-4.61, 6.11, 7.51], [-2.31, 11.33, 6.71], [-2.3, 9.91, 9.15], [-4.61, 8.26, 9.25], [-4.61, 6.56, 11.53], [-2.3, 11.46, 11.53], [-2.3, 9.83, 13.83], [-4.61, 8.2, 13.83], [-4.61, 6.56, 16.14], [-2.3, 11.46, 16.14], [-2.3, 9.83, 18.44], [-4.61, 8.2, 18.44], [-4.61, 6.56, 20.75], [-2.3, 11.46, 20.75], [-2.3, 9.83, 23.05], [-4.61, 8.2, 23.05], [-4.61, 6.73, 25.52], [-6.93, 5.04, 25.26], [-2.42, 9.56, 27.11], [-4.69, 8.19, 27.86], [-4.61, 12.66, 7.51], [2.3, 4.78, 6.71], [2.31, 3.36, 9.15], [0.0, 1.7, 9.25], [0.0, 0.0, 11.53], [2.3, 4.91, 11.53], [2.3, 3.28, 13.83], [0.0, 1.65, 13.83], [0.0, 0.0, 16.14], [2.3, 4.91, 16.14], [2.3, 3.28, 18.44], [0.0, 1.65, 18.44], [0.0, 0.0, 20.75], [2.3, 4.91, 20.75], [2.3, 3.28, 23.05], [0.0, 1.65, 23.05], [-0.06, 0.09, 25.45], [2.26, 4.95, 25.31], [-7.08, 9.4, 27.13], [-0.16, 1.48, 27.85], [-0.0, 6.11, 7.51], [-2.31, 4.78, 6.71], [-2.3, 3.36, 9.15], [0.0, 8.26, 9.25], [0.0, 6.56, 11.53], [-2.3, 4.91, 11.53], [-2.3, 3.28, 13.83], [0.0, 8.2, 13.83], [0.0, 6.56, 16.14], [-2.3, 4.91, 16.14], [-2.3, 3.28, 18.44], [0.0, 8.2, 18.44], [0.0, 6.56, 20.75], [-2.3, 4.91, 20.75], [-2.3, 3.28, 23.05], [0.0, 8.2, 23.05], [-0.02, 6.65, 25.44], [-2.35, 5.0, 25.29], [-2.39, 2.94, 27.13], [-0.12, 8.16, 27.75], [-0.47, 7.89, 49.27], [-0.6, 7.71, 47.62], [-1.59, 6.29, 47.45], [1.12, 6.87, 47.12], [-2.68, 4.73, 45.34], [0.02, 5.3, 45.04], [-0.97, 3.89, 44.85], [-1.09, 3.72, 43.19], [-1.48, 6.45, 42.66], [-1.35, 6.63, 41.0], [-2.68, 4.77, 40.82], [-0.01, 5.28, 40.51], [-1.57, 6.33, 38.74], [1.11, 6.83, 38.43], [-0.22, 4.98, 38.25], [-0.1, 5.16, 36.59], [-0.48, 7.89, 36.05], [-0.61, 7.72, 34.4], [-1.6, 6.3, 34.22], [1.1, 6.88, 33.89], [-2.68, 4.77, 32.18], [0.03, 5.32, 31.82], [-0.98, 3.93, 31.64], [-1.21, 3.84, 29.98], [-2.77, 4.61, 49.27], [-2.91, 4.43, 47.62], [-3.9, 3.01, 47.45], [-1.18, 3.59, 47.12], [-0.38, 8.01, 45.34], [-2.28, 2.02, 45.04], [1.34, 7.17, 44.85], [1.21, 7.0, 43.19], [-3.79, 3.17, 42.66], [-3.66, 3.35, 41.0], [-0.37, 8.05, 40.82], [-2.31, 2.0, 40.51], [-3.87, 3.05, 38.74], [-1.19, 3.55, 38.43], [2.08, 8.25, 38.25], [-2.4, 1.88, 36.59], [-2.79, 4.61, 36.05], [-2.92, 4.42, 34.4], [-3.91, 3.02, 34.21], [-1.2, 3.59, 33.9], [-0.39, 8.04, 32.05], [-2.28, 2.07, 31.79], [1.35, 7.19, 31.66], [1.39, 6.85, 30.02], [2.61, 5.71, 49.27], [2.47, 5.52, 47.62], [1.48, 4.1, 47.45], [-5.03, 11.24, 47.12], [0.39, 2.55, 45.34], [-6.12, 9.67, 45.04], [-7.11, 8.26, 44.85], [-7.24, 8.09, 43.19], [1.59, 4.26, 42.66], [1.72, 4.44, 41.0], [0.39, 2.59, 40.82], [-6.15, 9.65, 40.51], [1.51, 4.14, 38.74], [-5.04, 11.2, 38.43], [-6.37, 9.35, 38.25], [-6.24, 9.53, 36.59], [2.59, 5.71, 36.05], [2.46, 5.52, 34.4], [1.46, 4.11, 34.22], [-5.04, 11.24, 33.92], [0.38, 2.58, 32.1], [-6.13, 9.72, 31.84], [-7.1, 8.29, 31.67], [-7.14, 8.08, 30.01], [0.3, 2.43, 49.27], [0.16, 2.24, 47.62], [-0.82, 0.83, 47.45], [-7.33, 7.96, 47.12], [2.69, 5.82, 45.34], [-8.43, 6.39, 45.04], [-4.81, 11.54, 44.85], [-4.93, 11.37, 43.19], [-0.71, 0.98, 42.66], [-0.58, 1.17, 41.0], [2.7, 5.86, 40.82], [-8.46, 6.37, 40.51], [-0.8, 0.86, 38.74], [-7.34, 7.92, 38.43], [-4.06, 12.62, 38.25], [-8.55, 6.25, 36.59], [0.28, 2.43, 36.05], [0.15, 2.25, 34.4], [-0.84, 0.84, 34.22], [-7.35, 7.96, 33.9], [2.72, 5.85, 32.19], [-8.41, 6.43, 31.79], [-4.81, 11.57, 31.66], [-4.97, 11.37, 30.0], [-3.54, 10.08, 49.27], [-3.68, 9.89, 47.62], [-4.66, 8.47, 47.45], [-1.95, 9.05, 47.12], [-5.76, 6.92, 45.34], [-3.05, 7.48, 45.04], [-4.04, 6.08, 44.85], [-4.17, 5.9, 43.19], [-4.55, 8.63, 42.66], [-4.43, 8.81, 41.0], [-5.75, 6.96, 40.82], [-3.08, 7.46, 40.51], [-4.64, 8.51, 38.74], [-1.96, 9.01, 38.43], [-3.29, 7.16, 38.25], [-3.17, 7.34, 36.59], [-3.56, 10.08, 36.05], [-3.69, 9.89, 34.4], [-4.68, 8.48, 34.22], [-1.97, 9.04, 33.89], [-5.74, 6.95, 32.15], [-3.05, 7.52, 31.73], [-4.04, 6.09, 31.66], [-4.17, 5.77, 30.02], [-5.84, 6.8, 49.27], [-5.98, 6.61, 47.62], [-6.97, 5.2, 47.45], [-4.26, 5.78, 47.12], [-3.45, 10.19, 45.34], [-5.35, 4.21, 45.04], [-1.74, 9.36, 44.85], [-1.86, 9.18, 43.19], [-6.86, 5.35, 42.66], [-6.73, 5.54, 41.0], [-3.45, 10.23, 40.82], [-5.38, 4.19, 40.51], [-6.94, 5.23, 38.74], [-4.27, 5.74, 38.43], [-0.99, 10.44, 38.25], [-5.47, 4.07, 36.59], [-5.86, 6.8, 36.05], [-5.99, 6.61, 34.4], [-6.98, 5.2, 34.22], [-4.26, 5.78, 33.91], [-3.47, 10.23, 32.17], [-5.36, 4.23, 31.88], [-1.75, 9.4, 31.64], [-1.99, 9.41, 29.98]], "largest_force_eV_per_A": 0.016}, "notes_on_the_results": {"warnings": ["In r²SCAN's narrower gaps the two crystals' bands overlap, so charge that passes between them may make the offsets too small."]}, "run_times": ["structure search with the learned potential PET-MAD and D3 (204 atoms): 607 s on 16 vCPUs (AMD EPYC).", "r²SCAN+rVV10 potentials and edges of a bulk crystal in our DFT code, 2 runs (4 to 16 atoms): 4 to 6 s each on 16 vCPUs (AMD EPYC).", "HSE06 band edges of a bulk crystal in our DFT code, 2 runs (4 to 16 atoms): 8 to 13 s each on 16 vCPUs (AMD EPYC, Intel Xeon).", "r²SCAN+rVV10 relaxation of a slab in our DFT code, 5 runs (60 to 204 atoms): 38 to 874 s each on 16 vCPUs (AMD EPYC, Intel Xeon).", "r²SCAN+rVV10 single point of a slab in our DFT code, 5 runs (60 to 204 atoms): 57 to 396 s each on 16 vCPUs (AMD EPYC, Intel Xeon)."]}